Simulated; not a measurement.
{"material": "amorphous As₂₆Se₇₄", "family": "chalcogenide glasses", "design": {"Ge": 0, "As": 26, "Sb": 0, "Si": 0, "Ga": 0, "chalcogens": {"Se": 100}}, "nominal_atomic_percent": {"As": 26, "Se": 74.0}, "method": "One small cell of this glass, which a learned potential quenched from the melt. r²SCAN-D3 in the DFT code relaxed the atoms without spin, in a cell whose volume the potential had set, and HSE06 was run on the result. A gap lies between a cell's highest filled and lowest empty levels at Γ. The gap without tail states leaves about four orbitals per hundred atoms out of each band. The formation energy is from the elements' crystals, with no correction. The quench is many orders of magnitude faster than any real melt's, and the glass has no hydrogen or pores, so a deposited film may be denser or lighter. This composition may crystallise or unmix when it is really melted. In tests r²SCAN-D3 lowered the potential's resting cells by 20 to 75 meV/atom, so the potential's structures are approximate.", "check_against_measurements": "None of these values has been checked against measurements.", "atoms_in_the_cell": {"As": 20, "Se": 57}, "shows_crystalline_order": false, "formation_energy_ev_per_atom": 0.034, "r2scan_gap_ev": 0.421, "r2scan_gap_without_tail_states_ev": 1.518, "hse06_gap_ev": 0.624, "hse06_gap_without_tail_states_ev": 2.037, "relaxation": {"converged": true, "steps": 35, "energy_change_ev": -3.842, "largest_force_left_ev_per_angstrom": 0.053}, "structure_from_the_learned_potential": {"cubic_cell_side_angstrom": 13.326, "positions_angstrom": {"As": [[4.44, 11.899, 11.787], [6.075, 9.718, 9.723], [4.741, 8.561, 5.405], [10.666, 5.227, 3.981], [6.58, 10.638, 6.479], [1.483, 10.204, 6.386], [10.542, 1.784, 8.494], [11.13, 5.191, 10.431], [3.638, 2.968, 6.48], [11.848, 9.132, 0.497], [5.653, 1.814, 12.584], [10.803, 12.262, 10.195], [12.687, 2.151, 11.785], [1.417, 11.121, 13.021], [7.856, 3.198, 10.139], [3.227, 4.735, 12.512], [1.358, 7.456, 12.876], [8.046, 1.291, 5.149], [0.481, 6.901, 8.546], [1.276, 1.285, 9.203]], "Se": [[8.929, 3.941, 2.901], [6.163, 12.142, 10.149], [1.243, 4.265, 4.107], [12.729, 7.236, 6.381], [2.78, 0.76, 11.07], [10.439, 3.641, 6.914], [12.598, 7.867, 2.434], [1.817, 10.025, 4.007], [7.9, 0.64, 2.816], [2.78, 0.017, 7.806], [12.466, 9.566, 6.353], [11.309, 1.622, 0.408], [2.671, 9.236, 0.531], [6.047, 6.604, 4.935], [7.233, 11.731, 3.088], [9.477, 6.03, 12.041], [12.78, 11.249, 1.128], [5.478, 12.963, 0.336], [7.725, 7.502, 3.533], [5.684, 4.028, 7.36], [0.16, 4.515, 8.244], [1.49, 1.593, 12.869], [8.192, 1.331, 8.683], [1.2, 12.606, 6.218], [7.93, 6.817, 10.461], [0.489, 9.97, 11.096], [5.559, 3.206, 1.252], [3.12, 5.028, 5.315], [10.133, 11.651, 7.946], [5.456, 3.436, 9.647], [6.523, 8.292, 11.683], [2.877, 6.692, 11.145], [11.001, 0.159, 6.762], [5.478, 5.203, 0.022], [12.133, 1.588, 4.054], [2.133, 3.593, 9.157], [2.745, 7.869, 4.097], [9.618, 7.264, 4.881], [4.462, 1.743, 4.54], [8.026, 1.936, 12.256], [11.302, 6.026, 1.795], [10.019, 10.179, 11.129], [12.888, 2.38, 1.962], [9.608, 9.504, 1.344], [11.937, 7.418, 9.989], [7.464, 3.622, 4.713], [5.882, 0.506, 5.924], [0.712, 2.312, 5.31], [13.191, 11.867, 9.837], [2.079, 5.67, 1.069], [9.035, 11.108, 13.051], [7.641, 9.112, 7.946], [9.28, 5.173, 8.189], [8.42, 10.981, 4.985], [12.787, 4.522, 12.15], [4.059, 7.55, 7.51], [3.78, 9.428, 8.884]]}}, "structure_relaxed_by_dft": {"cubic_cell_side_angstrom": 13.326, "positions_angstrom": {"As": [[3.817, 12.235, 11.339], [6.934, 10.349, 9.592], [4.88, 8.41, 5.482], [10.494, 5.273, 4.0], [7.267, 10.565, 6.359], [1.081, 10.13, 6.878], [10.146, 2.453, 8.706], [10.853, 5.303, 10.355], [3.512, 2.735, 6.409], [12.049, 9.02, 0.822], [5.535, 1.706, 12.554], [11.148, 12.18, 10.551], [12.428, 2.139, 11.752], [1.538, 11.15, 13.295], [7.494, 3.293, 10.08], [3.678, 4.764, 12.741], [1.861, 7.449, 13.311], [8.067, 1.304, 5.067], [0.298, 6.385, 8.284], [1.228, 1.072, 9.264]], "Se": [[8.837, 4.025, 2.771], [4.993, 13.261, 9.594], [1.962, 3.269, 3.245], [12.551, 7.142, 6.209], [2.639, 1.166, 11.295], [10.338, 4.248, 7.049], [12.746, 7.888, 2.834], [1.826, 10.065, 4.606], [8.151, 0.382, 2.746], [2.769, 13.007, 8.006], [12.084, 9.348, 6.798], [10.954, 1.27, 0.118], [3.003, 9.438, 0.784], [5.769, 6.401, 4.522], [7.441, 11.57, 3.255], [9.392, 6.211, 12.059], [12.913, 11.179, 1.368], [5.111, 12.774, 13.317], [7.413, 7.422, 3.179], [5.214, 4.276, 7.273], [12.988, 4.062, 8.079], [1.095, 1.61, 13.076], [7.907, 1.825, 8.22], [0.711, 12.446, 6.533], [7.416, 6.644, 10.77], [0.725, 9.825, 11.441], [5.693, 2.989, 1.277], [2.421, 4.524, 5.212], [10.327, 12.199, 8.267], [5.109, 3.733, 9.569], [6.65, 8.735, 11.4], [3.146, 6.69, 11.403], [11.392, 0.794, 7.473], [6.105, 4.789, 13.12], [12.038, 1.652, 3.808], [1.874, 3.4, 9.08], [2.738, 7.917, 4.506], [9.325, 7.378, 4.497], [4.381, 1.509, 4.409], [7.776, 1.562, 11.804], [11.88, 5.828, 2.073], [10.0, 10.165, 11.137], [12.007, 2.695, 1.732], [9.764, 9.472, 1.474], [12.17, 7.277, 9.979], [7.418, 3.562, 4.582], [5.938, 0.421, 5.796], [1.087, 1.238, 4.003], [0.091, 11.455, 9.93], [2.991, 5.915, 1.434], [9.203, 11.076, 13.178], [8.302, 9.175, 7.96], [9.005, 5.757, 8.235], [9.047, 10.81, 4.86], [12.505, 4.473, 12.193], [4.632, 7.833, 7.825], [4.731, 10.088, 8.534]]}}, "run_times": ["a learned potential's quench at 0.5 K/ps in LAMMPS, 4 melts to a run, 4 runs (400 atoms): 5,289 to 5,653 s each on 4 vCPUs (AMD EPYC).", "a learned potential's quench of 6 small cells in LAMMPS (78 atoms): 185 s on 4 vCPUs (AMD EPYC).", "r²SCAN-D3 relaxation, 6 runs (77 to 78 atoms): 193 to 483 s each on 16 vCPUs (AMD EPYC, Intel Xeon).", "r²SCAN-D3 single point, 6 runs (77 to 78 atoms): 11 to 16 s each on 16 vCPUs (AMD EPYC, Intel Xeon).", "HSE06 single point, 6 runs (77 to 78 atoms): 29 to 44 s each on 16 vCPUs (AMD EPYC, Intel Xeon)."]}